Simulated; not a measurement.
{"series": "Selective deposition: MoCl₅ [molybdenum pentachloride] on a layer of each inhibitor on β-Si₃N₄(0001) with 6.0 OH and 6.0 NH per nm²", "what_changes": "the inhibitor", "about": "These values are gathered from the members' own records, and the series may have further members that aren't given here. A pair of members is compared in the methods that have both. The methods disagree on it if two put it in opposite orders, each by more than any stated margin, and it's otherwise too close to tell if one is within that margin. Signs are counted likewise. A percentage is null where the mean size is within the margin. Agreement between methods doesn't show that they're right.", "quantities": [{"quantity": "the whole precursor's adsorption energy on the full layer, in eV", "methods_and_checks": ["Plane-wave PAW DFT on slabs in the DFT code. Learned potentials proposed the structures, r²SCAN+rVV10 converged them, and any other method is a single point on those. Energies have no zero-point terms. Each member has the fastest of its searched reactions, by transition-state theory at 250 °C and 10 Pa, so the sort can change along the series. A product can fall back until its by-product leaves, or until a further step uses it up, which is assumed to take a second. An H atom that splits off an arriving molecule on a metal is assumed not to return. The layer is one packing in a small periodic cell, on an ideal slab, and a missing molecule repeats in every cell. A real layer has a range of gaps, and boundaries and dirt, and can spread aside to make room. A co-reactant can also change it, as by hydrolysing a silane's remaining ligands. So these numbers don't say whether a real film grows. No barrier in a layer has been checked against a measurement. Forty cases on layers were searched again, from another seed and with twice the effort. In r²SCAN+rVV10, 76 bound states moved by 0.06 eV on average (5% of the binding), and three were lower by 0.2 to 0.9 eV. 126 reactions' tops moved by 0.15 eV (13% of their mean distance from the gas's level): 12 were lower by 0.2 to 1.3 eV, and 14 higher by 0.2 to 1.0. So the fastest rate at 250 °C moved over a hundredfold on 17 of 75 faces. Both searches share their potentials and their rules for sites, and can miss the same path. These are calculated steps on ideal slabs, and no forecast of whether or where a film grows, even where the methods agree. A rule that we built on such steps called 22 of 50 published cases of selective deposition rightly (44%), where always saying “no selectivity” gets 25."], "members": [{"member": "SiMe₂(NMe₂)₂ [bis(dimethylamino)dimethylsilane]", "r²SCAN+rVV10": -0.66, "rev-vdW-DF2": -0.6, "optB88-vdW": -0.79, "HSE06-D3(BJ)": -0.59}, {"member": "SiMe₃(NMe₂) [(dimethylamino)trimethylsilane]", "r²SCAN+rVV10": -0.45, "rev-vdW-DF2": -0.36, "optB88-vdW": -0.6, "HSE06-D3(BJ)": -0.58}], "agreement": {"margin": 0.1, "all methods": {"on_each_member's_sign": {"agree": 2, "disagree": 0}, "on_each_pair's_order": {"agree": 0, "disagree": 0, "too_close_to_tell": 1}}, "rev-vdW-DF2 against r²SCAN+rVV10": {"on_each_member's_sign": {"agree": 2, "disagree": 0}, "on_each_pair's_order": {"agree": 1, "disagree": 0}, "mean_difference": 0.075, "mean_absolute_difference_as_percent_of_the_mean_size": 13.5, "mean_absolute_difference_in_changes_between_members_as_percent_of_their_mean_size": 14.3}, "optB88-vdW against r²SCAN+rVV10": {"on_each_member's_sign": {"agree": 2, "disagree": 0}, "on_each_pair's_order": {"agree": 1, "disagree": 0}, "mean_difference": -0.14, "mean_absolute_difference_as_percent_of_the_mean_size": 25.2, "mean_absolute_difference_in_changes_between_members_as_percent_of_their_mean_size": 9.5}, "HSE06-D3(BJ) against r²SCAN+rVV10": {"on_each_member's_sign": {"agree": 2, "disagree": 0}, "on_each_pair's_order": {"agree": 0, "disagree": 0, "too_close_to_tell": 1}, "mean_difference": -0.03, "mean_absolute_difference_as_percent_of_the_mean_size": 18.0, "mean_absolute_difference_in_changes_between_members_as_percent_of_their_mean_size": 95.2}}}, {"quantity": "the energy of the fastest reaction's top on the full layer, from the reactants, in eV", "methods_and_checks": ["Plane-wave PAW DFT on slabs in the DFT code. Learned potentials proposed the structures, r²SCAN+rVV10 converged them, and any other method is a single point on those. Energies have no zero-point terms. Each member has the fastest of its searched reactions, by transition-state theory at 250 °C and 10 Pa, so the sort can change along the series. A product can fall back until its by-product leaves, or until a further step uses it up, which is assumed to take a second. An H atom that splits off an arriving molecule on a metal is assumed not to return. The layer is one packing in a small periodic cell, on an ideal slab, and a missing molecule repeats in every cell. A real layer has a range of gaps, and boundaries and dirt, and can spread aside to make room. A co-reactant can also change it, as by hydrolysing a silane's remaining ligands. So these numbers don't say whether a real film grows. No barrier in a layer has been checked against a measurement. Forty cases on layers were searched again, from another seed and with twice the effort. In r²SCAN+rVV10, 76 bound states moved by 0.06 eV on average (5% of the binding), and three were lower by 0.2 to 0.9 eV. 126 reactions' tops moved by 0.15 eV (13% of their mean distance from the gas's level): 12 were lower by 0.2 to 1.3 eV, and 14 higher by 0.2 to 1.0. So the fastest rate at 250 °C moved over a hundredfold on 17 of 75 faces. Both searches share their potentials and their rules for sites, and can miss the same path. These are calculated steps on ideal slabs, and no forecast of whether or where a film grows, even where the methods agree. A rule that we built on such steps called 22 of 50 published cases of selective deposition rightly (44%), where always saying “no selectivity” gets 25."], "members": [{"member": "SiMe₂(NMe₂)₂ [bis(dimethylamino)dimethylsilane]", "note": "O–H* + MoCl₅ → O–MoCl₄* + HCl.", "r²SCAN+rVV10": 1.66, "rev-vdW-DF2": 1.91, "optB88-vdW": 1.66, "HSE06-D3(BJ)": 1.59}, {"member": "SiMe₃(NMe₂) [(dimethylamino)trimethylsilane]", "note": "O–H* + MoCl₅ → O–MoCl₄* + HCl. Its top is a constrained structure, and no saddle.", "r²SCAN+rVV10": 1.41, "rev-vdW-DF2": 1.67, "optB88-vdW": 1.39, "HSE06-D3(BJ)": 1.37}], "agreement": {"margin": 0.1, "all methods": {"on_each_member's_sign": {"agree": 2, "disagree": 0}, "on_each_pair's_order": {"agree": 1, "disagree": 0}}, "rev-vdW-DF2 against r²SCAN+rVV10": {"on_each_member's_sign": {"agree": 2, "disagree": 0}, "on_each_pair's_order": {"agree": 1, "disagree": 0}, "mean_difference": 0.255, "mean_absolute_difference_as_percent_of_the_mean_size": 16.6, "mean_absolute_difference_in_changes_between_members_as_percent_of_their_mean_size": 4.0}, "optB88-vdW against r²SCAN+rVV10": {"on_each_member's_sign": {"agree": 2, "disagree": 0}, "on_each_pair's_order": {"agree": 1, "disagree": 0}, "mean_difference": -0.01, "mean_absolute_difference_as_percent_of_the_mean_size": 0.7, "mean_absolute_difference_in_changes_between_members_as_percent_of_their_mean_size": 8.0}, "HSE06-D3(BJ) against r²SCAN+rVV10": {"on_each_member's_sign": {"agree": 2, "disagree": 0}, "on_each_pair's_order": {"agree": 1, "disagree": 0}, "mean_difference": -0.055, "mean_absolute_difference_as_percent_of_the_mean_size": 3.6, "mean_absolute_difference_in_changes_between_members_as_percent_of_their_mean_size": 12.0}}}, {"quantity": "the energy of the fastest reaction's top on the layer with one molecule missing, from the reactants, in eV", "methods_and_checks": ["Plane-wave PAW DFT on slabs in the DFT code. Learned potentials proposed the structures, r²SCAN+rVV10 converged them, and any other method is a single point on those. Energies have no zero-point terms. Each member has the fastest of its searched reactions, by transition-state theory at 250 °C and 10 Pa, so the sort can change along the series. A product can fall back until its by-product leaves, or until a further step uses it up, which is assumed to take a second. An H atom that splits off an arriving molecule on a metal is assumed not to return. The layer is one packing in a small periodic cell, on an ideal slab, and a missing molecule repeats in every cell. A real layer has a range of gaps, and boundaries and dirt, and can spread aside to make room. A co-reactant can also change it, as by hydrolysing a silane's remaining ligands. So these numbers don't say whether a real film grows. No barrier in a layer has been checked against a measurement. Forty cases on layers were searched again, from another seed and with twice the effort. In r²SCAN+rVV10, 76 bound states moved by 0.06 eV on average (5% of the binding), and three were lower by 0.2 to 0.9 eV. 126 reactions' tops moved by 0.15 eV (13% of their mean distance from the gas's level): 12 were lower by 0.2 to 1.3 eV, and 14 higher by 0.2 to 1.0. So the fastest rate at 250 °C moved over a hundredfold on 17 of 75 faces. Both searches share their potentials and their rules for sites, and can miss the same path. These are calculated steps on ideal slabs, and no forecast of whether or where a film grows, even where the methods agree. A rule that we built on such steps called 22 of 50 published cases of selective deposition rightly (44%), where always saying “no selectivity” gets 25."], "members": [{"member": "SiMe₂(NMe₂)₂ [bis(dimethylamino)dimethylsilane]", "note": "O–H* + MoCl₅ → O–MoCl₄* + HCl.", "r²SCAN+rVV10": -0.41, "rev-vdW-DF2": -0.2, "optB88-vdW": -0.53, "HSE06-D3(BJ)": -0.34}, {"member": "SiMe₃(NMe₂) [(dimethylamino)trimethylsilane]", "note": "O–H* + MoCl₅ → O–MoCl₄* + HCl. Its top is a constrained structure, and no saddle.", "r²SCAN+rVV10": -0.21, "rev-vdW-DF2": -0.04, "optB88-vdW": -0.39, "HSE06-D3(BJ)": -0.15}], "agreement": {"margin": 0.1, "all methods": {"on_each_member's_sign": {"agree": 1, "disagree": 0, "too_close_to_tell": 1}, "on_each_pair's_order": {"agree": 1, "disagree": 0}}, "rev-vdW-DF2 against r²SCAN+rVV10": {"on_each_member's_sign": {"agree": 1, "disagree": 0, "too_close_to_tell": 1}, "on_each_pair's_order": {"agree": 1, "disagree": 0}, "mean_difference": 0.19, "mean_absolute_difference_as_percent_of_the_mean_size": 61.3, "mean_absolute_difference_in_changes_between_members_as_percent_of_their_mean_size": 20.0}, "optB88-vdW against r²SCAN+rVV10": {"on_each_member's_sign": {"agree": 2, "disagree": 0}, "on_each_pair's_order": {"agree": 1, "disagree": 0}, "mean_difference": -0.15, "mean_absolute_difference_as_percent_of_the_mean_size": 48.4, "mean_absolute_difference_in_changes_between_members_as_percent_of_their_mean_size": 30.0}, "HSE06-D3(BJ) against r²SCAN+rVV10": {"on_each_member's_sign": {"agree": 2, "disagree": 0}, "on_each_pair's_order": {"agree": 1, "disagree": 0}, "mean_difference": 0.065, "mean_absolute_difference_as_percent_of_the_mean_size": 21.0, "mean_absolute_difference_in_changes_between_members_as_percent_of_their_mean_size": 5.0}}}]}